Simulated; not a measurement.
{"material": "Pnnm RuSb₂(101) on Fm-3m NaH(100)", "family": "junctions of semiconductors and insulators", "design": {"substrate": "NaH", "film": "RuSb2", "fit": 1}, "method": "One abrupt interface between two stoichiometric slabs in vacuum, at 0 K, with the film strained to the substrate. Indices are on the axes of each space group's standard setting. Each crystal was relaxed beforehand in r²SCAN+rVV10 in VASP. The learned potential PET-MAD ranked its faces and endings, and with D3 chose the arrangement, and but for magnetic metals and some other magnets set the film's thinning and inner displacements and each slab's far face, which DFT holds as they are. r²SCAN+rVV10 in our DFT code (PAW, 480 eV, dipole correction) relaxed up to 6 Å on each side of the interface, and the same atoms of each slab alone, for up to three pairs of endings. The values are those of the pair with the highest work of separation less the cost of its two cuts, which is the potential's less what the bare slabs gain in DFT. Band edges are those of the unstrained bulk crystals in HSE06, plus any spin–orbit shift from r²SCAN in VASP, lined up by the atoms' potentials in each slab's middle, and followed to the interface along any field there.", "check_against_measurements": {"summary": "The valence offsets were compared with published measurements on 103 pairs, whatever face was measured, and the conduction offsets on 40, many of them derived from measured gaps. They were 0.91 and 0.93 eV off (root mean square). Half of the valence offsets were within 0.38 eV, but 19 missed by over 1 eV, and the worst by 3.9 eV. Sorted afterwards, those with a face that is said to be made neutral by a partly filled plane, or with a warning of a field, did no better than predicting no change, and those with a gap of over 6 eV were about 1.2 eV off. The work and the dipole are unchecked. About a fifth of the library was added after this comparison: most of its magnets, ordered alloys and semimetals, every crystal of over 24 atoms, and those with Pr, Nd or a noble gas.", "properties": {"valence offset": {"bar": "missed, with a mean error in a change of 0.92 eV, against a bar of 0.35 and 1.76 for predicting no change", "least_change_taken_as_resolved": "0.95 eV"}, "conduction offset": {"bar": "missed, with a mean error in a change of 0.70 eV, against a bar of 0.35 and 1.42 for predicting no change", "least_change_taken_as_resolved": "0.95 eV"}}}, "known_limit": "Our DFT code often warns that a k-mesh, which is shifted off Γ, lacks the crystal's symmetry. For 107 bulk crystals with that warning, the HSE06 gaps were within 0.1 eV of VASP's. Its effect on the slabs is untested.", "warnings": ["Nothing tests how far the two crystals would react in time, or whether this interface could be grown. Other faces, endings or oxygen contents can give very different values."], "caution": "Some of these results are doubtful; see the notes after them.", "substrate": {"formula": "NaH", "space_group": "Fm-3m", "lattice_lengths_A": [4.759, 4.759, 4.759], "face": "(100)", "cells_in_the_ending": 1, "outer_planes_before_relaxing": "NaH, NaH at 2.4 Å", "on_the_relaxed_bare_face": "each element's outermost atom lies at a depth of 0.0 Å for H and 0.0 Å for Na", "hse06_gap_eV": 4.9, "r2scan_rvv10_gap_without_spin_orbit_coupling_eV": 4.4, "spin_orbit_coupling_included": false, "bare_ionisation_energy_eV": 5.01, "bare_electron_affinity_eV": 0.12}, "film": {"formula": "RuSb2", "space_group": "Pnnm", "lattice_lengths_A": [5.96, 6.696, 3.201], "face": "(101)", "cells_in_the_ending": 1, "outer_planes_before_relaxing": "Sb₂, Ru₂ at 0.5 Å, Sb₂ at 1.0 Å, Sb₂ at 2.8 Å", "on_the_relaxed_bare_face": "each element's outermost atom lies at a depth of 0.0 Å for Sb and 0.6 Å for Ru", "note": "The lattice lengths are the unstrained crystal's, and the bare levels the strained film's.", "hse06_gap_eV": 0.52, "r2scan_rvv10_gap_without_spin_orbit_coupling_eV": 0.17, "spin_orbit_coupling_included": true, "bare_ionisation_energy_eV": 4.83, "bare_electron_affinity_eV": 4.31}, "fit": "1 cell of RuSb₂(101) on 4 of NaH(100), with [10-1] along [011], in 45.3 Å² and 112 atoms; the film is strained by +0.5% and −0.5% in the plane and +0.1% along its normal", "values": {"valence_offset_eV": 2.77, "conduction_offset_eV": -1.61, "work_of_separation_J_per_m2": 0.86, "shortest_distance_across_A": 1.69, "interface_dipole_eV": 2.59, "alignment": "straddling (type I), with the lower conduction edge in RuSb₂ and the higher valence edge in RuSb₂"}, "standard_errors": {}, "definitions": {"valence_offset_eV": "The film's valence edge less the substrate's.", "conduction_offset_eV": "The film's conduction edge less the substrate's.", "work_of_separation_J_per_m2": "The energy to part the interface into two relaxed slabs, with the film still strained.", "shortest_distance_across_A": "The shortest distance between an atom of the substrate and one of the film.", "interface_dipole_eV": "How far joining raises the film's levels against the substrate's, from where a common vacuum level puts them."}, "search": ["the learned potential PET-MAD, with D3's dispersion, relaxed 32 placings, and has a work of separation of 0.98 J/m² for this one", "NaH ends, before relaxing and in one cell of its face, in NaH, NaH at 2.4 Å", "RuSb₂ ends, before relaxing and in one cell of its face, in Sb₂, Ru₂ at 0.5 Å, Sb₂ at 1.0 Å, Sb₂ at 2.8 Å"], "other_endings": [], "bonding": "shortest distance across 1.69 Å (Ru–H, the film's atom first); contacts within 1.17 times their covalent radii and 0.7 Å of both atoms' shortest: Ru–H 2.2 per nm² at 1.69 Å, Sb–Na 8.8 per nm² at 3.01–3.20 Å, Ru–Na 4.4 per nm² at 3.42–3.50 Å", "structure": {"cell_A": [[6.73, 0.0, 0.0], [0.0, 6.73, 0.0], [0.0, 0.0, 53.76]], "symbols": "Na H Na H Na H Na H Na H Na H Na H Na H Na H Na H Na H Na H Na H Na H Na H Na H Na H Na H Na H Na H Na H Na H Na H Na H Na H Na H Na H Na H Na H Na H Na H Na H Sb Sb Ru Ru Sb Sb Sb Sb Ru Ru Sb Sb Sb Sb Ru Ru Sb Sb Sb Sb Ru Ru Sb Sb Sb Sb Ru Ru Sb Sb Sb Sb Ru Ru Sb Sb Sb Sb Ru Ru Sb Sb Sb Sb Ru Ru Sb Sb", "substrate_atoms": 64, "positions_from_the_learned_potential_A": [[1.68, 1.68, 7.05], [6.73, 0.0, 7.03], [3.38, 3.37, 9.42], [1.69, 1.69, 9.43], [1.68, 1.68, 11.79], [-0.0, 3.37, 11.79], [0.0, 0.0, 14.17], [1.68, 1.68, 14.17], [1.68, 1.68, 16.55], [3.37, -0.0, 16.55], [0.0, 0.0, 18.93], [1.68, 1.68, 18.93], [1.69, 1.73, 21.26], [0.0, 6.66, 21.33], [0.17, 0.16, 23.58], [1.68, 1.73, 23.44], [1.68, 5.05, 7.05], [6.73, 3.37, 7.03], [3.38, 0.01, 9.42], [1.69, 5.05, 9.43], [1.68, 5.05, 11.79], [-0.0, 6.73, 11.79], [-0.0, 3.37, 14.17], [1.68, 5.05, 14.17], [1.68, 5.05, 16.55], [3.37, 3.37, 16.55], [-0.0, 3.37, 18.93], [1.68, 5.05, 18.93], [1.68, 5.01, 21.26], [6.71, 3.44, 21.4], [6.62, 3.12, 23.97], [1.67, 5.11, 24.12], [5.05, 1.68, 7.05], [3.36, 0.0, 7.03], [0.01, 3.37, 9.42], [5.05, 1.69, 9.43], [5.05, 1.68, 11.79], [3.37, 3.37, 11.79], [3.37, -0.0, 14.17], [5.05, 1.68, 14.17], [5.05, 1.68, 16.55], [6.73, -0.0, 16.55], [3.37, -0.0, 18.93], [5.05, 1.68, 18.93], [5.04, 1.71, 21.27], [3.37, 6.65, 21.38], [3.39, 0.2, 23.71], [5.03, 1.64, 23.42], [5.05, 5.05, 7.05], [3.36, 3.37, 7.03], [0.01, 0.01, 9.42], [5.05, 5.05, 9.43], [5.05, 5.05, 11.79], [3.37, 6.73, 11.79], [3.37, 3.37, 14.17], [5.05, 5.05, 14.17], [5.05, 5.05, 16.55], [6.73, 3.37, 16.55], [3.37, 3.37, 18.93], [5.05, 5.05, 18.93], [5.04, 5.03, 21.2], [3.37, 3.44, 21.38], [3.24, 3.18, 23.9], [4.77, 4.41, 24.86], [0.73, 2.18, 46.72], [4.09, 3.58, 46.73], [1.74, 4.48, 46.17], [5.11, 1.28, 46.17], [2.72, 0.22, 45.95], [6.09, 5.54, 45.95], [5.91, 2.17, 43.93], [2.55, 3.6, 43.93], [0.11, 4.58, 43.44], [3.47, 1.19, 43.44], [1.09, 0.24, 42.98], [4.46, 5.52, 42.97], [4.39, 2.15, 41.16], [1.04, 3.62, 41.16], [5.34, 4.56, 40.65], [1.97, 1.2, 40.65], [6.29, 0.25, 40.13], [2.92, 5.52, 40.12], [2.88, 2.15, 38.34], [6.26, 3.62, 38.34], [3.83, 4.56, 37.82], [0.47, 1.2, 37.82], [4.78, 0.25, 37.31], [1.41, 5.52, 37.3], [1.38, 2.15, 35.51], [4.76, 3.62, 35.52], [2.33, 4.56, 35.0], [5.69, 1.2, 35.0], [3.28, 0.25, 34.48], [6.63, 5.52, 34.48], [6.6, 2.15, 32.69], [3.25, 3.62, 32.69], [0.82, 4.56, 32.18], [4.18, 1.2, 32.18], [1.77, 0.25, 31.66], [5.13, 5.52, 31.65], [5.08, 2.15, 29.87], [1.73, 3.61, 29.87], [6.03, 4.55, 29.34], [2.69, 1.21, 29.36], [0.25, 0.25, 28.9], [3.61, 5.52, 28.86], [3.49, 2.17, 26.96], [0.13, 3.54, 27.01], [4.5, 4.61, 26.51], [1.11, 1.13, 26.65], [5.46, 0.28, 26.21], [2.03, 5.49, 26.06]], "relaxed_positions_A": [[1.68, 1.68, 7.05], [6.73, 0.0, 7.03], [3.38, 3.37, 9.42], [1.69, 1.69, 9.43], [1.68, 1.68, 11.79], [0.0, 3.37, 11.79], [0.0, 0.0, 14.17], [1.68, 1.68, 14.17], [1.68, 1.68, 16.55], [3.37, 0.0, 16.55], [0.0, 0.0, 18.93], [1.68, 1.68, 18.93], [1.69, 1.74, 21.3], [-0.0, 6.65, 21.36], [0.18, 0.16, 23.69], [1.66, 1.77, 23.43], [1.68, 5.05, 7.05], [6.73, 3.37, 7.03], [3.38, 0.01, 9.42], [1.69, 5.05, 9.43], [1.68, 5.05, 11.79], [0.0, 6.73, 11.79], [0.0, 3.37, 14.17], [1.68, 5.05, 14.17], [1.68, 5.05, 16.55], [3.37, 3.37, 16.55], [0.0, 3.37, 18.93], [1.68, 5.05, 18.93], [1.68, 5.01, 21.32], [6.71, 3.44, 21.27], [6.6, 3.05, 24.22], [1.69, 5.11, 24.29], [5.05, 1.68, 7.05], [3.36, 0.0, 7.03], [0.01, 3.37, 9.42], [5.05, 1.69, 9.43], [5.05, 1.68, 11.79], [3.37, 3.37, 11.79], [3.37, 0.0, 14.17], [5.05, 1.68, 14.17], [5.05, 1.68, 16.55], [6.73, 0.0, 16.55], [3.37, 0.0, 18.93], [5.05, 1.68, 18.93], [5.03, 1.72, 21.33], [3.36, 6.65, 21.38], [3.37, 0.27, 23.94], [5.0, 1.69, 23.46], [5.05, 5.05, 7.05], [3.36, 3.37, 7.03], [0.01, 0.01, 9.42], [5.05, 5.05, 9.43], [5.05, 5.05, 11.79], [3.37, 6.73, 11.79], [3.37, 3.37, 14.17], [5.05, 5.05, 14.17], [5.05, 5.05, 16.55], [6.73, 3.37, 16.55], [3.37, 3.37, 18.93], [5.05, 5.05, 18.93], [5.04, 5.02, 21.24], [3.36, 3.44, 21.29], [3.22, 3.19, 24.1], [4.81, 4.38, 25.01], [0.78, 2.15, 46.9], [4.14, 3.55, 46.91], [1.79, 4.46, 46.35], [5.15, 1.25, 46.35], [2.77, 0.19, 46.13], [6.14, 5.52, 46.13], [5.96, 2.14, 44.11], [2.6, 3.57, 44.11], [0.16, 4.55, 43.62], [3.52, 1.16, 43.62], [1.14, 0.21, 43.15], [4.5, 5.5, 43.15], [4.44, 2.12, 41.34], [1.09, 3.59, 41.34], [5.39, 4.54, 40.83], [2.02, 1.17, 40.83], [6.34, 0.22, 40.31], [2.96, 5.49, 40.3], [2.93, 2.12, 38.52], [6.31, 3.59, 38.52], [3.88, 4.54, 38.0], [0.51, 1.17, 38.0], [4.83, 0.22, 37.49], [1.46, 5.49, 37.48], [1.42, 2.12, 35.69], [4.8, 3.59, 35.7], [2.37, 4.54, 35.18], [5.74, 1.17, 35.18], [3.32, 0.22, 34.66], [6.68, 5.49, 34.66], [6.65, 2.12, 32.87], [3.3, 3.59, 32.87], [0.87, 4.54, 32.36], [4.23, 1.17, 32.36], [1.82, 0.22, 31.84], [5.17, 5.49, 31.83], [5.12, 2.13, 30.05], [1.76, 3.58, 30.04], [6.07, 4.52, 29.53], [2.73, 1.18, 29.53], [0.29, 0.21, 29.1], [3.66, 5.5, 29.03], [3.49, 2.16, 27.11], [0.13, 3.51, 27.2], [4.54, 4.59, 26.67], [1.11, 1.1, 26.85], [5.49, 0.28, 26.34], [2.06, 5.48, 26.27]], "largest_force_eV_per_A": 0.062}, "notes_on_the_results": {"warnings": ["The joined cell has next to no gap in r²SCAN, so the offsets depend on how the states there are filled.", "The joined cell has rearranged, moving an atom of H in NaH by 1.5 Å, and another search could end elsewhere.", "The crystals have begun to react or mix, and the values include that. These atoms have lost at least half of their shortest bonds to their own crystal, and are bonded to the other: 1 H of NaH (from Na to Ru)."]}, "run_times": ["structure search with the learned potential PET-MAD and D3 (112 atoms): 96 s on 16 vCPUs (AMD EPYC).", "r²SCAN+rVV10 potentials and edges of a bulk crystal in our DFT code, 2 runs (2 to 6 atoms): 5 s each on 16 vCPUs (AMD EPYC).", "HSE06 band edges of a bulk crystal in our DFT code, 2 runs (2 to 6 atoms): 4 to 38 s each on 16 vCPUs (AMD EPYC, Intel Xeon).", "r²SCAN+rVV10 relaxation of a slab in our DFT code, 3 runs (48 to 112 atoms): 82 to 980 s each on 16 vCPUs (Intel Xeon).", "r²SCAN+rVV10 single point of a slab in our DFT code, 3 runs (48 to 112 atoms): 40 to 181 s each on 16 vCPUs (Intel Xeon)."]}